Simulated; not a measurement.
{"reaction": "MoF5 + BCl3 → MoClF4 + BCl2F", "what": "Exchange of ligands in the gas: F on Mo changes places with Cl on the B of BCl3.", "about": "One reaction of two uncharged molecules in the gas. The first is a precursor for atomic layer or chemical vapour deposition, a fragment of one or the product of its earlier exchanges, and the other a co-reactant, etchant, by-product or radical that it may meet. Such reactions run where doses overlap, and are only analogues of those on a surface. The reaction was listed by rule, so the same pair may react faster in another way, and its molecules may never have been made. Each is taken as a monomer, though some, such as BH3 and many of Al's, dimerise. Formulas show which atoms are joined, and no multiple bonds.", "method": {"program": "PySCF 2.15.1, in Gaussian basis sets with density fitting. Elements beyond Kr have scalar-relativistic core potentials, and lighter ones no relativity.", "search": "The learned potential OrbMol-v2 searched each molecule's shapes, conformers and spins. It sought the path from random guesses with the bonds half made, and by drawing the free molecules together, and followed each saddle down on both sides. Isomers of one complex are taken to interconvert freely.", "structures": "The lowest few forms of each molecule and the lowest path's saddles were relaxed in ωB97X-D3(BJ), in def2-TZVP with def2-SVP on C and H. So were that path's intermediates, and the reactants' complex and the deepest one where the potential binds them by over 34 kJ/mol, in one whole spin. That functional also gave the harmonic vibrations (by finite differences), the dipoles, the Mayer bond orders and the Hirshfeld charges, whose free atoms are spherical, spin-restricted Hartree–Fock ones.", "energies": "Single points on those structures in def2-TZVPD, with no counterpoise correction. ωB97M-V is the main method, and each molecule has the spin that is lowest in it. Open shells are unrestricted, and so is a singlet saddle, pair's complex or molecule with a partly filled d shell, where ωB97X-D3(BJ) finds that lower. Those states were tested for stability only in that functional, from which the others start. The d⁰ molecules of Cr, Ru and Os were tested too, unless a doubt says otherwise, but are taken as open shells only where all four functionals prefer that by 8 kJ/mol or more, since exact exchange favours it. Other singlet molecules are restricted and untested. r²SCAN has no exact exchange, and usually puts barriers too low. Spin–orbit coupling is left out, but for the levels of free O, OH and halogen atoms, which are from separate first-order PBE0 runs in our DFT code.", "CCSD(T)": "On restricted Hartree–Fock orbitals with a frozen core, in def2-TZVPP, plus MP2's change on going to def2-QZVPP. It isn't extrapolated to a complete basis. Transition metals' outer s and p shells, and the d shells of Ga to Br and In to I, are correlated in these valence bases with no counterpoise correction, which overbinds their saddles and complexes (by up to 26 kJ/mol, or 39%, in a few tests in MP2).", "thermal_terms": "Ideal gases at 1 bar, of rigid rotors with unscaled harmonic vibrations, each in one conformer. The entropy of modes under about 100 cm⁻¹ is damped by Grimme's formula. All the methods share these terms.", "rates": "Transition-state theory from the free reactants over each saddle, with Eckart's tunnelling. That is in series with their meeting, as hard spheres 5 Å across, and with the products' parting, by detailed balance with such a meeting (or for a single product, with its falling apart at kT/h). They're forward rates, in the limit of high pressure, with any complex in a steady state. An error of 10 kJ/mol changes one eightfold at 300 °C. The shared entropies' error can be tenfold too, and isn't in the spread."}, "known_errors": ["Against measurements on small molecules, ωB97M-V missed three of our five marks. Its reaction enthalpies are off by 7 kJ/mol on average (8%) in 27 cases with no transition metal, which passed, and by 20 (24%) in 14 with one, which missed. Its 16 rates of abstraction are off threefold on average, which passed. Its 12 other rates are off twentyfold, and their changes between like cases by 106%, which missed. The worst are its only two of transition metals: Ti(NMe2)4 with NH3 is ten million times too slow, for no known reason, and Fe(CO)4 with H2, which changes spin, 20,000 times too fast. Its 20 activation energies are off by 7 kJ/mol (42%), which missed. In that order CCSD(T), which lacks that Ti case, is off by 6%, 16%, elevenfold, eightfold and 21%. Four more cases have no calculated rate. Nearly all the rates are of silanes and germanes, and none is of Mo, W, Ru, Rh or Ir, nor of an exchange between centres, a silylation, an addition to an oxo or a transfer of O.", "In 47 random cases with a rate, most of them small, a separate search from other random starts gave one over ten times higher in 1 (2%), by 300,000 times, and over ten times lower in 2.", "DFT refines only the potential's lowest saddle for a stage, unless that fails. "], "molecules": {"MoF5": {"spin": "doublet", "reacting_bonds": ["Mo–F 1.81 Å, order 0.96"], "charges_e": ["Mo +1.08"], "dipole_D": 0.73, "symmetry_number": 2}, "BCl3": {"spin": "singlet", "reacting_bonds": ["B–Cl 1.74 Å, order 1.33"], "charges_e": ["B +0.16"], "dipole_D": 0.0, "symmetry_number": 6}, "MoClF4": {"spin": "doublet", "reacting_bonds": ["Mo–Cl 2.21 Å, order 1.17"], "charges_e": ["Mo +0.98"], "dipole_D": 0.1, "symmetry_number": 2}, "BCl2F": {"spin": "singlet", "reacting_bonds": ["B–F 1.32 Å, order 1.27"], "charges_e": ["B +0.25"], "dipole_D": 0.28, "symmetry_number": 2}}, "reaction_enthalpy_at_298_K_kJ_mol": {"ωB97M-V": -61.6, "PW6B95-D3(BJ)": -67.7, "PBE0-D3(BJ)": -63.4, "r²SCAN-D4": -63.7, "CCSD(T)": -67.8, "range": "6.2 kJ/mol, 10% of their mean size", "signs": "agree"}, "of_which_zero_point_kJ_mol": 2.9, "reaction_entropy_at_298_K_J_mol_K": 2.2, "ωB97M-V_reaction_free_energy_at_1_bar_kJ_mol": {"100 °C": -62.7, "200 °C": -63.2, "300 °C": -63.8, "400 °C": -64.4}, "paths": [{"whole_spin": "doublet", "tries": 192, "path": "The lowest found. A lower one may exist.", "stages": [{"saddle_between": "the reactants' complex and the products' complex, by descents in DFT", "imaginary_mode_cm-1": "160i", "enthalpy_over_the_free_reactants_at_298_K_kJ_mol": {"ωB97M-V": -19.1, "PW6B95-D3(BJ)": -15.2, "PBE0-D3(BJ)": -12.7, "r²SCAN-D4": -19.6, "range": "6.9 kJ/mol, 41% of their mean size", "signs": "agree"}, "of_which_zero_point_kJ_mol": 2.6, "entropy_at_298_K_J_mol_K": -176.4, "parting": ["Mo–F 1.93 Å, order 0.68", "B–Cl 1.83 Å, order 0.97"], "forming": ["Mo–Cl 2.64 Å, order 0.46", "B–F 2.18 Å, order 0.18"], "charge_on_the_first_reactants_atoms_e": -0.1, "spin_on_them": 0.98, "structure_Å": "Mo 0.00 0.00 0.00; F -0.83 1.47 -0.65; F 0.90 1.03 1.25; F -1.21 -0.57 1.23; F 1.26 -1.29 0.13; F -0.81 -1.02 -1.42; Cl -0.72 0.24 -4.09; B 0.47 -0.53 -3.12; Cl 1.07 -2.12 -3.41; Cl 1.52 0.57 -2.08"}], "lowest_complexes_found": [{"what": "the products' complex", "enthalpy_over_the_free_reactants_at_298_K_kJ_mol": {"ωB97M-V": -70.8, "PW6B95-D3(BJ)": -73.9, "PBE0-D3(BJ)": -66.8, "r²SCAN-D4": -74.4, "range": "7.6 kJ/mol, 11% of their mean size", "signs": "agree"}, "entropy_at_298_K_J_mol_K": -157.4, "parting": ["Mo–F 2.46 Å, order 0.14", "B–Cl 3.16 Å, order 0.04"], "forming": ["Mo–Cl 2.30 Å, order 1.07", "B–F 1.36 Å, order 1.00"], "charge_on_the_first_reactants_atoms_e": 0.03, "spin_on_them": 0.92}, {"what": "the reactants' complex", "enthalpy_over_the_free_reactants_at_298_K_kJ_mol": {"ωB97M-V": -16.9, "PW6B95-D3(BJ)": -16.9, "PBE0-D3(BJ)": -13.5, "r²SCAN-D4": -18.6, "range": "5.1 kJ/mol, 31% of their mean size", "signs": "agree"}, "entropy_at_298_K_J_mol_K": -149.4, "parting": ["Mo–F 1.81 Å, order 0.95", "B–Cl 1.78 Å, order 1.12"], "forming": ["Mo–Cl 2.78 Å, order 0.34", "B–F 3.41 Å, order 0.00"], "charge_on_the_first_reactants_atoms_e": -0.19, "spin_on_them": 0.99}]}], "rates": {"°C": [100, 200, 300, 400], "log10_rate_constant_cm3_per_molecule_and_s": {"ωB97M-V": [-13.0, -13.4, -13.7, -13.8], "PW6B95-D3(BJ)": [-13.6, -13.8, -14.0, -14.1], "PBE0-D3(BJ)": [-13.9, -14.1, -14.2, -14.3], "r²SCAN-D4": [-12.9, -13.4, -13.6, -13.8], "range": [1.0, 0.7, 0.6, 0.5]}, "ωB97M-V_log10_chance_per_collision": [-3.4, -3.9, -4.2, -4.3], "ωB97M-V_limited_at_300_°C_by": "a saddle", "ωB97M-V_tunnelling_factor_at_the_highest_saddle": [1.0, 1.0, 1.0, 1.0]}, "doubts": ["Some of these results are doubtful; see the notes after them."], "notes_on_the_results": {"doubts": ["Its highest saddle lies below the free reactants in electronic energy, where transition-state theory overstates the rate. No barrier was sought on the way into the complex before it."]}, "run_times": ["search over shapes, conformers and spins, with the learned potential OrbMol-v2, 4 runs (4 to 6 atoms): 11 to 21 s each on 4 vCPUs (AMD EPYC, Intel Xeon).", "ωB97X-D3(BJ) relaxations and vibrations, and single points in four functionals, in PySCF, 2 runs (6 atoms): 1,001 to 1,111 s each on 16 vCPUs (AMD EPYC).", "ωB97X-D3(BJ) relaxations and vibrations, and single points in four functionals, in PySCF, 2 runs (4 atoms): 60 to 66 s each on 4 vCPUs (AMD EPYC).", "search for a reaction's path, with the learned potential OrbMol-v2, 2 runs (10 atoms): 236 to 372 s each on 16 vCPUs (AMD EPYC).", "ωB97X-D3(BJ) saddle search and vibrations, and single points in four functionals, in PySCF, 2 runs (10 atoms): 3,527 to 22,440 s each on 16 vCPUs (AMD EPYC).", "ωB97X-D3(BJ) relaxation of a complex, its vibrations, and single points in four functionals, in PySCF, 2 runs (10 atoms): 2,652 to 3,265 s each on 16 vCPUs (AMD EPYC).", "CCSD(T) in a triple-zeta basis, and MP2 in that and a quadruple-zeta one, in PySCF, 2 runs (6 atoms): 2,397 to 2,412 s each on 16 vCPUs (AMD EPYC).", "CCSD(T) in a triple-zeta basis, and MP2 in that and a quadruple-zeta one, in PySCF, 2 runs (4 atoms): 59 to 63 s each on 4 vCPUs (AMD EPYC)."]}